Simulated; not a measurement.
{"reaction": "MoOF4 + Si(CH3)(OSiH3)3 → Mo(OSi(OSiH3)3)(CH3)F4", "site": "Si(CH3)(OSiH3)3 stands for a methyl. The surface is a low-k SiOCH.", "what": "Addition across Mo=O. It breaks Si–C, and makes Mo–C and Si–O.", "about": "In area-selective deposition, unwanted growth often starts at a few sites or flaws of the surface that should stay bare. This is one first reaction at such a site, of a precursor, a fragment of one, an inhibitor, a co-reactant or a by-product. The second reactant is a small molecule that stands for one site of a surface, and its other groups only cap the bonds that would go on into the solid. It's free in the gas, so it lacks the solid's stiffness, crowding and neighbouring sites, and a cap that bends round and binds can set a value or a trend. Each molecule is taken as a monomer, though some dimerise, as many of Al's do. The entropies and rates are those of two free molecules, so they don't give a chance of sticking to a surface. The reaction was listed by rule, so the same pair may react faster in another way, and its molecules may never have been made. A complex may be held by a cap, and needn't be the lowest. Formulas show which atoms were joined at the start, and no multiple bonds.", "method": {"program": "PySCF 2.15.1, in Gaussian basis sets with density fitting. Elements beyond Kr have scalar-relativistic core potentials, and lighter ones no relativity.", "search": "The learned potential OrbMol-v2 searched each molecule's shapes, conformers and spins. It sought the path from random guesses with the bonds half made, and by drawing the free molecules together, and followed each saddle down on both sides. Isomers of one complex are taken to interconvert freely.", "structures": "The lowest few forms of each molecule and the lowest path's saddles were relaxed in ωB97X-D3(BJ), in def2-TZVP with def2-SVP on C and H. So were that path's intermediates, and the reactants' complex and the deepest one where the potential binds them by over 34 kJ/mol, in one whole spin. That functional also gave the harmonic vibrations (by finite differences), the dipoles, the Mayer bond orders and the Hirshfeld charges, whose free atoms are spherical, spin-restricted Hartree–Fock ones.", "energies": "Single points on those structures in def2-TZVPD, with no counterpoise correction. ωB97M-V is the main method, and each molecule has the spin that is lowest in it. Open shells are unrestricted, and so is a singlet saddle, pair's complex or molecule with a partly filled d shell, where ωB97X-D3(BJ) finds that lower. Those states were tested for stability only in that functional, from which the others start. The d⁰ molecules of Cr, Ru and Os were tested too, unless a doubt says otherwise, but are taken as open shells only where all four functionals prefer that by 8 kJ/mol or more, since exact exchange favours it. Other singlet molecules are restricted and untested. r²SCAN has no exact exchange, and usually puts barriers too low. Spin–orbit coupling is left out, but for the levels of free O, OH and halogen atoms, which are from separate first-order PBE0 runs in our DFT code.", "thermal_terms": "Ideal gases at 1 bar, of rigid rotors with unscaled harmonic vibrations, each in one conformer. The entropy of modes under about 100 cm⁻¹ is damped by Grimme's formula. All the methods share these terms.", "rates": "Transition-state theory from the free reactants over each saddle, with Eckart's tunnelling. That is in series with their meeting, as hard spheres 5 Å across, and with the products' parting, by detailed balance with such a meeting (or for a single product, with its falling apart at kT/h). They're forward rates, in the limit of high pressure, with any complex in a steady state. An error of 10 kJ/mol changes one eightfold at 300 °C. The shared entropies' error can be tenfold too, and isn't in the spread."}, "known_errors": ["Against measurements on small molecules, ωB97M-V missed three of our five marks. Its reaction enthalpies are off by 7 kJ/mol on average (8%) in 27 cases with no transition metal, which passed, and by 20 (24%) in 14 with one, which missed. Its 16 rates of abstraction are off threefold on average, which passed. Its 12 other rates are off twentyfold, and their changes between like cases by 106%, which missed. The worst are its only two of transition metals: Ti(NMe2)4 with NH3 is ten million times too slow, for no known reason, and Fe(CO)4 with H2, which changes spin, 20,000 times too fast. Its 20 activation energies are off by 7 kJ/mol (42%), which missed. In that order CCSD(T), which lacks that Ti case, is off by 6%, 16%, elevenfold, eightfold and 21%. Four more cases have no calculated rate. Nearly all the rates are of silanes and germanes, and none is of Mo, W, Ru, Rh or Ir, nor of an exchange between centres, a silylation, an addition to an oxo or a transfer of O.", "In 47 random cases with a rate, most of them small, a separate search from other random starts gave one over ten times higher in 1 (2%), by 300,000 times, and over ten times lower in 2.", "DFT refines only the potential's lowest saddle for a stage, unless that fails. ", "No site's model was checked against a measurement on a surface. So a small difference between two sites may be chance."], "molecules": {"MoOF4": {"spin": "singlet", "charges_e": ["Mo +1.13"], "dipole_D": 0.24, "symmetry_number": 4}, "Si(CH3)(OSiH3)3": {"spin": "singlet", "reacting_bonds": ["Si–C 1.84 Å, order 1.22"], "charges_e": ["Si +0.57"], "dipole_D": 0.15, "symmetry_number": 3}, "Mo(OSi(OSiH3)3)(CH3)F4": {"spin": "singlet", "reacting_bonds": ["Mo–C 2.11 Å, order 1.13", "Si–O 1.69 Å, order 0.91"], "charges_e": ["Mo +1.04", "Si +0.61"], "dipole_D": 1.69, "symmetry_number": 1}}, "the_parted_bond_in_the_product": "Si–C 4.78 Å, order 0.00", "reaction_enthalpy_at_298_K_kJ_mol": {"ωB97M-V": 15.6, "PW6B95-D3(BJ)": 6.9, "PBE0-D3(BJ)": 20.5, "r²SCAN-D4": 10.7, "range": "13.6 kJ/mol, 101% of their mean size", "signs": "agree"}, "of_which_zero_point_kJ_mol": 6.3, "reaction_entropy_at_298_K_J_mol_K": -185.8, "ωB97M-V_reaction_free_energy_at_1_bar_kJ_mol": {"100 °C": 85.5, "200 °C": 104.6, "300 °C": 123.5, "400 °C": 142.3}, "paths": [{"whole_spin": "singlet", "tries": 200, "path": "The lowest found. A lower one may exist.", "stages": [{"saddle_between": "the reactants' complex and the product, by descents on the potential, whose saddle is like this one", "imaginary_mode_cm-1": "260i", "enthalpy_over_the_free_reactants_at_298_K_kJ_mol": {"ωB97M-V": 202.7, "PW6B95-D3(BJ)": 190.9, "PBE0-D3(BJ)": 201.4, "r²SCAN-D4": 187.4, "range": "15.3 kJ/mol, 8% of their mean size", "signs": "agree"}, "of_which_zero_point_kJ_mol": 4.3, "entropy_at_298_K_J_mol_K": -202.7, "parting": ["Si–C 2.20 Å, order 0.41"], "forming": ["Mo–C 2.28 Å, order 0.79", "Si–O 1.98 Å, order 0.46"], "other_bonds_between_the_two": ["Mo–Si 2.90 Å, order 0.18"], "charge_on_the_first_reactants_atoms_e": -0.04, "structure_Å": "Mo 0.00 0.00 0.00; F -1.62 0.18 0.84; F 1.55 -0.05 -1.04; F -0.02 1.85 -0.21; F -0.84 -0.40 -1.57; O 0.38 -1.48 0.80; C 1.32 0.76 1.69; H 0.32 1.07 2.06; H 1.88 1.62 1.33; H 1.78 0.41 2.63; Si 2.26 -1.20 1.35; O 2.04 -1.86 2.81; Si 1.08 -3.08 3.38; H -0.26 -2.53 3.70; H 1.72 -3.61 4.61; H 0.96 -4.15 2.36; O 2.63 -2.33 0.24; Si 2.33 -3.09 -1.18; H 3.20 -2.52 -2.24; H 2.63 -4.53 -1.00; H 0.91 -2.92 -1.57; O 3.64 -0.33 1.36; Si 5.02 -0.52 0.47; H 5.94 0.57 0.87; H 4.72 -0.42 -0.98; H 5.65 -1.83 0.76"}]}], "rates": {"°C": [100, 200, 300, 400], "log10_rate_constant_cm3_per_molecule_and_s": {"ωB97M-V": [-45.4, -39.2, -35.1, -32.2], "PW6B95-D3(BJ)": [-43.7, -37.9, -34.1, -31.3], "PBE0-D3(BJ)": [-45.2, -39.0, -35.0, -32.1], "r²SCAN-D4": [-43.2, -37.5, -33.7, -31.1], "range": [2.2, 1.7, 1.4, 1.1]}, "ωB97M-V_log10_chance_per_collision": [-35.7, -29.6, -25.6, -22.7], "ωB97M-V_limited_at_300_°C_by": "a saddle", "ωB97M-V_tunnelling_factor_at_the_highest_saddle": [1.0, 1.0, 1.0, 1.0]}, "run_times": ["search over shapes, conformers and spins, with the learned potential OrbMol-v2, 2 runs (6 to 20 atoms): 22 to 109 s each on 4 vCPUs (AMD EPYC).", "ωB97X-D3(BJ) relaxations and vibrations, and single points in four functionals, in PySCF (6 atoms): 175 s on 8 vCPUs (AMD EPYC).", "ωB97X-D3(BJ) relaxations and vibrations, and single points in four functionals, in PySCF (20 atoms): 697 s on 16 vCPUs (AMD EPYC).", "search over shapes, conformers and spins, with the learned potential OrbMol-v2 (26 atoms): 213 s on 16 vCPUs (AMD EPYC).", "ωB97X-D3(BJ) relaxations and vibrations, and single points in four functionals, in PySCF (26 atoms): 5,682 s on 32 vCPUs (AMD EPYC).", "search for a reaction's path, with the learned potential OrbMol-v2, 2 runs (26 atoms): 1,207 to 1,357 s each on 16 vCPUs (AMD EPYC).", "ωB97X-D3(BJ) saddle search and vibrations, and single points in four functionals, in PySCF (26 atoms): 3,316 s on 32 vCPUs (Intel Xeon)."]}